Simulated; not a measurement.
{"material": "Fm-3m PbTe(110) on Fdd2 Ag₂O₃(110)", "family": "junctions of semiconductors and insulators", "design": {"substrate": "Ag2O3", "film": "PbTe", "fit": 1}, "method": "One abrupt interface between two stoichiometric slabs in vacuum, at 0 K, with the film strained to the substrate. Indices are on the axes of each space group's standard setting. Each crystal was relaxed beforehand in r²SCAN+rVV10 in VASP. The learned potential PET-MAD ranked its faces and endings, and with D3 chose the arrangement, and but for magnetic metals and some other magnets set the film's thinning and inner displacements and each slab's far face, which DFT holds as they are. r²SCAN+rVV10 in our DFT code (PAW, 480 eV, dipole correction) relaxed up to 6 Å on each side of the interface, and the same atoms of each slab alone, for up to three pairs of endings. The values are those of the pair with the highest work of separation less the cost of its two cuts, which is the potential's less what the bare slabs gain in DFT. Band edges are those of the unstrained bulk crystals in HSE06, plus any spin–orbit shift, lined up by the atoms' potentials in each slab's middle, and followed to the interface along any field there. The spin–orbit shifts of PbTe are HSE06's own, on that build. They're how far the whole zone's edges move, against the mean potential, when the coupling is turned on. The spin–orbit shifts of Ag₂O₃ are from r²SCAN in VASP.", "check_against_measurements": {"summary": "The valence offsets were compared with published measurements on 103 pairs, whatever face was measured, and the conduction offsets on 40, many of them derived from measured gaps. They were 0.91 and 0.93 eV off (root mean square). Half of the valence offsets were within 0.38 eV, but 19 missed by over 1 eV, and the worst by 3.9 eV. Sorted afterwards, those with a face that is said to be made neutral by a partly filled plane, or with a warning of a field, did no better than predicting no change, and those with a gap of over 6 eV were about 1.2 eV off. The work and the dipole are unchecked. About a fifth of the library was added after this comparison: most of its magnets, ordered alloys and semimetals, every crystal of over 24 atoms, and those with Pr, Nd or a noble gas.", "properties": {"valence offset": {"bar": "missed, with a mean error in a change of 0.92 eV, against a bar of 0.35 and 1.76 for predicting no change", "least_change_taken_as_resolved": "0.95 eV"}, "conduction offset": {"bar": "missed, with a mean error in a change of 0.70 eV, against a bar of 0.35 and 1.42 for predicting no change", "least_change_taken_as_resolved": "0.95 eV"}}}, "known_limit": "Our DFT code often warns that a k-mesh, which is shifted off Γ, lacks the crystal's symmetry. For 107 bulk crystals with that warning, the HSE06 gaps were within 0.1 eV of VASP's. Its effect on the slabs is untested.", "warnings": ["Nothing tests how far the two crystals would react in time, or whether this interface could be grown. Other faces, endings or oxygen contents can give very different values."], "caution": "Some of these results are doubtful; see the notes after them.", "substrate": {"formula": "Ag2O3", "space_group": "Fdd2", "lattice_lengths_A": [10.478, 12.9, 3.621], "face": "(110)", "cells_in_the_ending": 1, "outer_planes_before_relaxing": "O, Ag at 0.7 Å, AgO₂ at 1.4 Å, AgO₂ at 2.7 Å (the cut goes through a plane of O₂, and leaves it partly filled, with O)", "on_the_relaxed_bare_face": "each element's outermost atom lies at a depth of 0.0 Å for O and 0.9 Å for Ag", "hse06_gap_eV": 1.67, "r2scan_rvv10_gap_without_spin_orbit_coupling_eV": 0.71, "spin_orbit_coupling_included": true, "bare_ionisation_energy_eV": 8.01, "bare_electron_affinity_eV": 6.34}, "film": {"formula": "PbTe", "space_group": "Fm-3m", "lattice_lengths_A": [6.508, 6.508, 6.508], "face": "(110)", "cells_in_the_ending": 1, "outer_planes_before_relaxing": "PbTe, PbTe at 2.3 Å", "on_the_relaxed_bare_face": "each element's outermost atom lies at a depth of 0.0 Å for Te and 0.2 Å for Pb", "note": "The lattice lengths are the unstrained crystal's, and the bare levels the strained film's.", "hse06_gap_eV": 0.2, "r2scan_rvv10_gap_without_spin_orbit_coupling_eV": 1.03, "spin_orbit_coupling_included": true, "bare_ionisation_energy_eV": 4.77, "bare_electron_affinity_eV": 4.57}, "fit": "3 cells of PbTe(110) on 3 of Ag₂O₃(110), with [1-1-2] along [1-10], in 90.3 Å² and 240 atoms; the film is strained by +4.2% and −3.6% in the plane and +0.6% along its normal", "values": {"valence_offset_eV": 1.5, "conduction_offset_eV": 0.02, "work_of_separation_J_per_m2": 2.57, "shortest_distance_across_A": 1.92, "interface_dipole_eV": -1.74, "alignment": "between types I and II, as the two conduction edges are nearly level"}, "standard_errors": {"valence_offset_eV": 0.06, "conduction_offset_eV": 0.06, "interface_dipole_eV": 0.06}, "definitions": {"valence_offset_eV": "The film's valence edge less the substrate's.", "conduction_offset_eV": "The film's conduction edge less the substrate's.", "work_of_separation_J_per_m2": "The energy to part the interface into two relaxed slabs, with the film still strained.", "shortest_distance_across_A": "The shortest distance between an atom of the substrate and one of the film.", "interface_dipole_eV": "How far joining raises the film's levels against the substrate's, from where a common vacuum level puts them.", "standard_errors": "Rough allowances for tied endings, a field in a slab, charge in r²SCAN's bands or a semimetal's gap on the k-mesh. They aren't statistical, and leave out the method's own error."}, "search": ["the learned potential PET-MAD, with D3's dispersion, relaxed 32 placings, and has a work of separation of 2.75 J/m² for this one", "Ag₂O₃ ends, before relaxing and in one cell of its face, in O, Ag at 0.7 Å, AgO₂ at 1.4 Å, AgO₂ at 2.7 Å (the cut goes through a plane of O₂, and leaves it partly filled, with O)", "PbTe ends, before relaxing and in one cell of its face, in PbTe, PbTe at 2.3 Å"], "other_endings": [], "bonding": "shortest distance across 1.92 Å (Te–O, the film's atom first); contacts within 1.17 times their covalent radii and 0.7 Å of both atoms' shortest: Te–O 5.5 per nm² at 1.92–2.04 Å, Pb–O 6.6 per nm² at 2.21–2.37 Å, Te–Ag 2.2 per nm² at 2.62–2.77 Å, Pb–Ag 2.2 per nm² at 2.92–3.01 Å", "structure": {"cell_A": [[0.0, 8.309, 0.0], [-10.863, 0.0, 0.0], [0.0, 0.0, 60.48]], "symbols": "O Ag O Ag O O Ag O Ag O O Ag O Ag O O Ag O Ag O O Ag O Ag O O Ag O Ag O O Ag O Ag O O Ag O Ag O O Ag O Ag O O Ag O Ag O O Ag O Ag O O Ag O Ag O O Ag O Ag O O Ag O Ag O O Ag O Ag O O Ag O Ag O O Ag O Ag O O Ag O Ag O O Ag O Ag O O Ag O Ag O O Ag O Ag O O Ag O Ag O O Ag O Ag O O Ag O Ag O O Ag O Ag O O Ag O Ag O O Ag O Ag O O Ag O Ag O O Ag O Ag O O Ag O Ag O O Ag O Ag O O Ag O Ag O O Ag O Ag O O Ag O Ag O O Ag O Ag O O Ag O Ag O Pb Te Pb Te Pb Te Pb Te Pb Te Pb Te Pb Te Pb Te Pb Te Pb Te Pb Te Pb Te Pb Te Pb Te Pb Te Pb Te Pb Te Pb Te Pb Te Pb Te Pb Te Pb Te Pb Te Pb Te Pb Te Pb Te Pb Te Pb Te Pb Te Pb Te", "substrate_atoms": 180, "positions_from_the_learned_potential_A": [[-3.94, 2.69, 6.92], [-5.73, 2.51, 7.63], [-5.89, 4.85, 8.22], [-5.65, 6.9, 8.47], [-5.06, 0.57, 8.4], [-6.78, 2.49, 9.55], [-7.27, 4.43, 9.6], [-3.98, 6.42, 9.73], [-4.56, 1.22, 10.25], [-5.8, 8.16, 10.96], [-4.93, 4.09, 11.06], [-4.52, 6.85, 11.67], [-4.04, 1.68, 12.2], [-7.24, 3.65, 12.45], [-6.75, 5.61, 12.5], [-4.94, 7.49, 13.56], [-5.43, 1.15, 13.61], [-5.84, 3.11, 13.84], [-6.33, 6.24, 14.36], [-3.96, 4.9, 15.06], [-6.68, 0.75, 15.06], [-6.33, 3.56, 15.75], [-5.84, 6.69, 16.28], [-5.43, 0.34, 16.51], [-4.94, 2.31, 16.56], [-6.75, 4.19, 17.62], [-7.24, 6.16, 17.67], [-4.03, 8.12, 17.9], [-4.52, 2.94, 18.43], [-5.77, 1.6, 19.12], [-4.87, 5.75, 19.12], [-4.52, 0.26, 19.82], [-4.03, 3.39, 20.35], [-7.24, 5.35, 20.58], [-6.75, 7.32, 20.63], [-4.94, 0.89, 21.69], [-5.43, 2.86, 21.74], [-5.84, 4.81, 21.97], [-6.33, 7.95, 22.5], [-3.96, 6.61, 23.19], [-6.68, 2.45, 23.19], [-6.33, 5.27, 23.89], [-5.84, 0.09, 24.41], [-5.43, 2.05, 24.64], [-4.94, 4.02, 24.69], [-6.78, 5.89, 25.76], [-7.26, 7.86, 25.78], [-4.02, 1.52, 26.03], [-4.59, 4.7, 26.55], [-5.82, 3.33, 27.27], [-4.92, 7.4, 27.13], [-4.56, 1.91, 27.95], [-4.26, 5.23, 28.54], [-7.15, 7.15, 28.68], [-6.71, 0.77, 28.62], [-4.92, 2.49, 29.88], [-6.37, 3.97, 29.42], [-5.9, 6.77, 30.48], [-6.6, 1.12, 30.8], [-5.73, 4.51, 31.87], [-0.32, 2.69, 6.92], [-2.11, 2.51, 7.63], [-2.26, 4.85, 8.22], [-2.02, 6.9, 8.47], [-1.43, 0.57, 8.4], [-3.16, 2.49, 9.55], [-3.65, 4.43, 9.6], [-0.35, 6.42, 9.73], [-0.94, 1.22, 10.25], [-2.18, 8.16, 10.96], [-1.31, 4.09, 11.06], [-0.89, 6.85, 11.67], [-0.42, 1.68, 12.2], [-3.62, 3.65, 12.45], [-3.13, 5.61, 12.5], [-1.32, 7.49, 13.56], [-1.81, 1.15, 13.61], [-2.22, 3.11, 13.84], [-2.71, 6.24, 14.36], [-0.34, 4.9, 15.06], [-3.06, 0.75, 15.06], [-2.71, 3.56, 15.75], [-2.22, 6.69, 16.28], [-1.81, 0.34, 16.51], [-1.32, 2.31, 16.56], [-3.13, 4.19, 17.62], [-3.62, 6.16, 17.67], [-0.41, 8.12, 17.9], [-0.9, 2.94, 18.43], [-2.15, 1.6, 19.12], [-1.25, 5.75, 19.12], [-0.9, 0.26, 19.82], [-0.41, 3.39, 20.35], [-3.62, 5.35, 20.58], [-3.13, 7.32, 20.63], [-1.32, 0.89, 21.69], [-1.81, 2.86, 21.74], [-2.22, 4.81, 21.97], [-2.71, 7.95, 22.5], [-0.34, 6.61, 23.19], [-3.06, 2.45, 23.19], [-2.71, 5.27, 23.89], [-2.22, 0.09, 24.41], [-1.81, 2.05, 24.64], [-1.32, 4.02, 24.69], [-3.14, 5.89, 25.75], [-3.63, 7.86, 25.75], [-0.43, 1.5, 26.07], [-0.95, 4.72, 26.57], [-2.27, 3.41, 27.34], [-1.27, 7.39, 27.21], [-1.01, 1.92, 27.97], [-0.57, 5.17, 28.58], [-3.77, 7.17, 28.7], [-3.17, 0.72, 28.69], [-1.42, 2.69, 29.81], [-2.78, 4.08, 29.28], [-3.04, 7.1, 30.67], [-2.09, 0.84, 30.78], [-3.19, 4.63, 31.33], [-7.56, 2.69, 6.92], [-9.35, 2.51, 7.63], [-9.51, 4.85, 8.22], [-9.27, 6.9, 8.47], [-8.68, 0.57, 8.4], [-10.4, 2.49, 9.55], [-0.03, 4.43, 9.6], [-7.6, 6.42, 9.73], [-8.18, 1.22, 10.25], [-9.42, 8.16, 10.96], [-8.55, 4.09, 11.06], [-8.14, 6.85, 11.67], [-7.66, 1.68, 12.2], [-10.86, 3.65, 12.45], [-10.37, 5.61, 12.5], [-8.56, 7.49, 13.56], [-9.05, 1.15, 13.61], [-9.47, 3.11, 13.84], [-9.95, 6.24, 14.36], [-7.58, 4.9, 15.06], [-10.3, 0.75, 15.06], [-9.95, 3.56, 15.75], [-9.47, 6.69, 16.28], [-9.05, 0.34, 16.51], [-8.56, 2.31, 16.56], [-10.37, 4.19, 17.62], [-10.86, 6.16, 17.67], [-7.66, 8.12, 17.9], [-8.14, 2.94, 18.43], [-9.4, 1.6, 19.12], [-8.49, 5.75, 19.12], [-8.14, 0.26, 19.82], [-7.66, 3.39, 20.35], [-10.86, 5.35, 20.58], [-10.37, 7.32, 20.63], [-8.56, 0.89, 21.69], [-9.05, 2.86, 21.74], [-9.47, 4.81, 21.97], [-9.95, 7.95, 22.5], [-7.58, 6.61, 23.19], [-10.3, 2.45, 23.19], [-9.95, 5.27, 23.89], [-9.47, 0.09, 24.41], [-9.05, 2.05, 24.64], [-8.56, 4.02, 24.69], [-10.35, 5.88, 25.77], [-10.86, 7.85, 25.79], [-7.67, 1.52, 26.05], [-8.22, 4.72, 26.63], [-9.48, 3.38, 27.43], [-8.5, 7.43, 27.26], [-8.17, 1.94, 27.97], [-7.84, 5.28, 28.73], [-0.13, 7.1, 28.78], [-10.59, 0.72, 28.93], [-8.52, 2.55, 29.9], [-10.1, 3.83, 29.44], [-10.1, 6.78, 30.62], [-9.64, 0.81, 30.99], [-10.61, 4.09, 31.66], [-1.92, 4.64, 53.42], [-0.23, 7.14, 53.56], [-2.02, 0.29, 51.44], [-0.24, 3.05, 51.35], [-2.02, 4.46, 48.91], [-0.21, 7.22, 48.91], [-9.26, 5.84, 46.59], [-0.21, 3.07, 46.59], [-2.02, 4.46, 44.28], [-3.83, 1.69, 44.28], [-2.02, 0.3, 41.96], [-0.21, 3.07, 41.96], [-2.02, 4.46, 39.65], [-0.21, 7.22, 39.65], [-2.02, 0.3, 37.33], [-0.21, 3.07, 37.33], [-2.03, 4.14, 35.13], [-3.83, 1.68, 35.25], [-0.95, 6.11, 31.89], [-0.48, 2.48, 32.6], [-5.54, 7.41, 53.42], [-3.85, 1.6, 53.56], [-5.64, 3.06, 51.44], [-3.87, 5.82, 51.35], [-5.64, 7.22, 48.91], [-3.83, 1.69, 48.91], [-2.02, 0.3, 46.59], [-3.83, 5.84, 46.59], [-5.64, 7.22, 44.28], [-7.45, 4.46, 44.28], [-5.64, 3.07, 41.96], [-3.83, 5.84, 41.96], [-5.64, 7.22, 39.65], [-3.83, 1.69, 39.65], [-5.64, 3.07, 37.33], [-3.83, 5.84, 37.33], [-5.88, 7.09, 35.12], [-7.48, 4.49, 35.15], [-4.37, 2.68, 32.0], [-4.55, 6.09, 31.68], [-9.16, 1.87, 53.42], [-7.47, 4.37, 53.56], [-9.26, 5.83, 51.44], [-7.49, 0.28, 51.35], [-9.26, 1.69, 48.91], [-7.45, 4.46, 48.91], [-5.64, 3.07, 46.59], [-7.45, 0.3, 46.59], [-9.26, 1.69, 44.28], [-0.21, 7.22, 44.28], [-9.26, 5.84, 41.96], [-7.45, 0.3, 41.96], [-9.26, 1.69, 39.65], [-7.45, 4.46, 39.65], [-9.26, 5.84, 37.33], [-7.45, 0.3, 37.33], [-9.31, 1.59, 34.9], [-0.21, 7.33, 35.14], [-8.22, 5.47, 31.26], [-7.67, 0.01, 32.91]], "relaxed_positions_A": [[-3.94, 2.69, 6.92], [-5.73, 2.51, 7.63], [-5.89, 4.85, 8.22], [-5.65, 6.9, 8.47], [-5.06, 0.57, 8.4], [-6.78, 2.49, 9.55], [-7.27, 4.43, 9.6], [-3.98, 6.42, 9.73], [-4.56, 1.22, 10.25], [-5.8, 8.16, 10.96], [-4.93, 4.09, 11.06], [-4.52, 6.85, 11.67], [-4.04, 1.68, 12.2], [-7.24, 3.65, 12.45], [-6.75, 5.61, 12.5], [-4.94, 7.49, 13.56], [-5.43, 1.15, 13.61], [-5.84, 3.11, 13.84], [-6.33, 6.24, 14.36], [-3.96, 4.9, 15.06], [-6.68, 0.75, 15.06], [-6.33, 3.56, 15.75], [-5.84, 6.69, 16.28], [-5.43, 0.34, 16.51], [-4.94, 2.31, 16.56], [-6.75, 4.19, 17.62], [-7.24, 6.16, 17.67], [-4.03, 8.12, 17.9], [-4.52, 2.94, 18.43], [-5.77, 1.6, 19.12], [-4.87, 5.75, 19.12], [-4.52, 0.26, 19.82], [-4.03, 3.39, 20.35], [-7.24, 5.35, 20.58], [-6.75, 7.32, 20.63], [-4.94, 0.89, 21.69], [-5.43, 2.86, 21.74], [-5.84, 4.81, 21.97], [-6.33, 7.95, 22.5], [-3.96, 6.61, 23.19], [-6.68, 2.45, 23.19], [-6.33, 5.27, 23.89], [-5.84, 0.09, 24.41], [-5.43, 2.05, 24.64], [-4.94, 4.02, 24.69], [-6.8, 5.89, 25.75], [-7.26, 7.87, 25.79], [-4.04, 1.53, 26.03], [-4.58, 4.69, 26.55], [-5.83, 3.35, 27.27], [-4.94, 7.42, 27.09], [-4.56, 1.96, 27.96], [-4.28, 5.25, 28.5], [-7.2, 7.09, 28.69], [-6.68, 0.69, 28.67], [-4.97, 2.56, 29.9], [-6.45, 4.02, 29.43], [-5.89, 6.59, 30.5], [-6.34, 1.04, 30.85], [-5.63, 4.66, 32.28], [-0.32, 2.69, 6.92], [-2.11, 2.51, 7.63], [-2.26, 4.85, 8.22], [-2.02, 6.9, 8.47], [-1.43, 0.57, 8.4], [-3.16, 2.49, 9.55], [-3.65, 4.43, 9.6], [-0.35, 6.42, 9.73], [-0.94, 1.22, 10.25], [-2.18, 8.16, 10.96], [-1.31, 4.09, 11.06], [-0.89, 6.85, 11.67], [-0.42, 1.68, 12.2], [-3.62, 3.65, 12.45], [-3.13, 5.61, 12.5], [-1.32, 7.49, 13.56], [-1.81, 1.15, 13.61], [-2.22, 3.11, 13.84], [-2.71, 6.24, 14.36], [-0.34, 4.9, 15.06], [-3.06, 0.75, 15.06], [-2.71, 3.56, 15.75], [-2.22, 6.69, 16.28], [-1.81, 0.34, 16.51], [-1.32, 2.31, 16.56], [-3.13, 4.19, 17.62], [-3.62, 6.16, 17.67], [-0.41, 8.12, 17.9], [-0.9, 2.94, 18.43], [-2.15, 1.6, 19.12], [-1.25, 5.75, 19.12], [-0.9, 0.26, 19.82], [-0.41, 3.39, 20.35], [-3.62, 5.35, 20.58], [-3.13, 7.32, 20.63], [-1.32, 0.89, 21.69], [-1.81, 2.86, 21.74], [-2.22, 4.81, 21.97], [-2.71, 7.95, 22.5], [-0.34, 6.61, 23.19], [-3.06, 2.45, 23.19], [-2.71, 5.27, 23.89], [-2.22, 0.09, 24.41], [-1.81, 2.05, 24.64], [-1.32, 4.02, 24.69], [-3.14, 5.9, 25.74], [-3.63, 7.88, 25.74], [-0.43, 1.51, 26.06], [-0.92, 4.71, 26.58], [-2.24, 3.43, 27.37], [-1.25, 7.4, 27.22], [-0.98, 1.94, 28.0], [-0.51, 5.16, 28.58], [-3.81, 7.18, 28.66], [-3.21, 0.73, 28.7], [-1.47, 2.7, 29.88], [-2.76, 4.14, 29.27], [-3.05, 7.14, 30.59], [-2.14, 0.84, 30.72], [-3.24, 4.71, 31.3], [-7.56, 2.69, 6.92], [-9.35, 2.51, 7.63], [-9.51, 4.85, 8.22], [-9.27, 6.9, 8.47], [-8.68, 0.57, 8.4], [-10.4, 2.49, 9.55], [-0.03, 4.43, 9.6], [-7.6, 6.42, 9.73], [-8.18, 1.22, 10.25], [-9.42, 8.16, 10.96], [-8.55, 4.09, 11.06], [-8.14, 6.85, 11.67], [-7.66, 1.68, 12.2], [-10.86, 3.65, 12.45], [-10.37, 5.61, 12.5], [-8.56, 7.49, 13.56], [-9.05, 1.15, 13.61], [-9.47, 3.11, 13.84], [-9.95, 6.24, 14.36], [-7.58, 4.9, 15.06], [-10.3, 0.75, 15.06], [-9.95, 3.56, 15.75], [-9.47, 6.69, 16.28], [-9.05, 0.34, 16.51], [-8.56, 2.31, 16.56], [-10.37, 4.19, 17.62], [-10.86, 6.16, 17.67], [-7.66, 8.12, 17.9], [-8.14, 2.94, 18.43], [-9.4, 1.6, 19.12], [-8.49, 5.75, 19.12], [-8.14, 0.26, 19.82], [-7.66, 3.39, 20.35], [-10.86, 5.35, 20.58], [-10.37, 7.32, 20.63], [-8.56, 0.89, 21.69], [-9.05, 2.86, 21.74], [-9.47, 4.81, 21.97], [-9.95, 7.95, 22.5], [-7.58, 6.61, 23.19], [-10.3, 2.45, 23.19], [-9.95, 5.27, 23.89], [-9.47, 0.09, 24.41], [-9.05, 2.05, 24.64], [-8.56, 4.02, 24.69], [-10.36, 5.89, 25.75], [-10.85, 7.86, 25.8], [-7.68, 1.52, 26.05], [-8.19, 4.67, 26.6], [-9.42, 3.33, 27.46], [-8.51, 7.48, 27.27], [-8.12, 1.89, 27.99], [-7.88, 5.24, 28.57], [-0.1, 7.08, 28.78], [-10.59, 0.7, 28.97], [-8.44, 2.48, 29.94], [-9.98, 3.87, 29.48], [-10.01, 6.84, 30.59], [-9.28, 0.61, 30.72], [-10.55, 4.07, 31.65], [-2.05, 4.51, 53.34], [-0.37, 7.01, 53.48], [-2.15, 0.16, 51.36], [-0.38, 2.92, 51.27], [-2.16, 4.32, 48.83], [-0.34, 7.09, 48.83], [-9.4, 5.71, 46.51], [-0.34, 2.94, 46.51], [-2.16, 4.32, 44.2], [-3.97, 1.55, 44.2], [-2.16, 0.17, 41.88], [-0.34, 2.94, 41.88], [-2.16, 4.32, 39.57], [-0.34, 7.09, 39.57], [-2.16, 0.17, 37.25], [-0.34, 2.94, 37.25], [-2.15, 4.08, 35.11], [-3.93, 1.54, 35.13], [-0.82, 6.11, 31.85], [-0.57, 2.49, 32.47], [-5.68, 7.28, 53.34], [-3.99, 1.47, 53.48], [-5.77, 2.93, 51.36], [-4.0, 5.69, 51.27], [-5.78, 7.09, 48.83], [-3.97, 1.55, 48.83], [-2.16, 0.17, 46.51], [-3.97, 5.71, 46.51], [-5.78, 7.09, 44.2], [-7.59, 4.32, 44.2], [-5.78, 2.94, 41.88], [-3.97, 5.71, 41.88], [-5.78, 7.09, 39.57], [-3.97, 1.55, 39.57], [-5.78, 2.94, 37.25], [-3.97, 5.71, 37.25], [-5.93, 6.96, 35.15], [-7.68, 4.38, 35.0], [-4.33, 2.78, 32.05], [-4.46, 6.2, 31.71], [-9.3, 1.74, 53.34], [-7.61, 4.24, 53.48], [-9.39, 5.7, 51.36], [-7.62, 0.15, 51.27], [-9.4, 1.55, 48.83], [-7.59, 4.32, 48.83], [-5.78, 2.94, 46.51], [-7.59, 0.17, 46.51], [-9.4, 1.55, 44.2], [-0.34, 7.09, 44.2], [-9.4, 5.71, 41.88], [-7.59, 0.17, 41.88], [-9.4, 1.55, 39.57], [-7.59, 4.32, 39.57], [-9.4, 5.71, 37.25], [-7.59, 0.17, 37.25], [-9.46, 1.47, 34.88], [-0.33, 7.17, 35.01], [-7.86, 5.26, 31.78], [-7.65, -0.02, 32.86]], "largest_force_eV_per_A": 0.068}, "notes_on_the_results": {"warnings": ["The slab of Ag₂O₃ carries a field, by which its levels are put 0.42 eV lower at the interface than in its middle. The values are less sure for that.", "Alone, the slab of Ag₂O₃ has states deep in its gap, as a face that isn't fully reconstructed does. Its bare levels, the dipole and the work may therefore be far from a real surface's, and so may the line-up where the crystals hardly bond.", "Spin–orbit coupling may close or invert PbTe's gap, so its edges may be out by a few tenths of an eV.", "The joined cell has rearranged, moving an atom of O in Ag₂O₃ by 1.5 Å and an atom of Pb in PbTe by 2.8 Å, and another search could end elsewhere.", "The crystals have begun to react or mix, and the values include that. These atoms have lost at least half of their shortest bonds to their own crystal, and are bonded to the other: 2 O of Ag₂O₃ (from Ag to Te).", "The comparison with measurements had no search of the whole zone, and took every spin–orbit shift from r²SCAN, so it doesn't test how the edges of PbTe are found here."]}, "run_times": ["structure search with the learned potential PET-MAD and D3 (240 atoms): 709 s on 16 vCPUs (AMD EPYC).", "r²SCAN+rVV10 potentials and edges of a bulk crystal in our DFT code, 2 runs (2 to 10 atoms): 8 to 10 s each on 16 vCPUs (Intel Xeon).", "HSE06 band edges of a bulk crystal in our DFT code, 2 runs (2 to 10 atoms): 7 to 29 s each on 16 vCPUs (AMD EPYC, Intel Xeon).", "r²SCAN+rVV10 relaxation of a slab in our DFT code, 3 runs (60 to 240 atoms): 214 to 2,166 s each on 16 vCPUs (AMD EPYC, Intel Xeon).", "r²SCAN+rVV10 single point of a slab in our DFT code (240 atoms): 351 s on 60 vCPUs (AMD EPYC).", "r²SCAN+rVV10 single point of a slab in our DFT code, 2 runs (60 to 180 atoms): 61 to 96 s each on 16 vCPUs (AMD EPYC).", "HSE06 band edges of Ag₂O₃, at listed points and over the zone, in our DFT code (10 atoms): 22 s on 16 vCPUs (AMD EPYC).", "HSE06 band edges of PbTe, at listed points and over the zone, in our DFT code (2 atoms): 8 s on 16 vCPUs (AMD EPYC).", "HSE06 band edges of PbTe over the zone, without and with spin–orbit coupling, each started from r²SCAN, in our DFT code (2 atoms): 23 s on 16 vCPUs (Intel Xeon)."]}